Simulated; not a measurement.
{"formula": "GaSnCl3", "space_group": "R-3", "property": "effective masses", "method": {"name": "r²SCAN+rVV10 without spin–orbit coupling or phonons, as the bare bands' conductivity masses, averaged over each edge's carriers at 300 K", "program": "The DFT code and BoltzTraP2 26.3.1", "known_error": "We have no test on bands as narrow as its holes', whose masses depend strongly on the functional, and whose real carriers often hop as small polarons, while in our tests the electrons' masses of 12 semiconductors were 8% off HSE06's."}, "notes": ["A carrier's mass is the harmonic mean over directions.", "The distance to the next band is the least at one k-point, among the states within 0.1 eV of the edge.", "A density-of-states mass gives the effective density of states at 300 K, and can lie under the conductivity mass where a band isn't parabolic.", "Spin–orbit coupling on its heavy atoms can change the masses markedly.", "Coordinates of k are in the reciprocal axes of the conventional cell.", "The remaining notes are on the crystal's structure and ground state.", "The gap of a halide in r²SCAN+rVV10 is typically 25 to 35% too narrow, by our tests."], "caution": "The crystal's structure or ground state is in some doubt; see the notes after the results.", "values": {"electron_mass_mₑ": 0.92, "electron_masses_by_direction_mₑ": {"in the ab plane": 1.1, "along c": 0.67}, "electron_density_of_states_mass_mₑ": 3.0, "effective_density_of_conduction_states_at_300_K_per_cm3": 1.3e+20, "conduction_bottom_at": "near k = (0, 0.6, 0.53)", "distance_to_the_next_conduction_band_eV": 0.17, "hole_mass_mₑ": 4.6, "hole_masses_by_direction_mₑ": {"in the ab plane": 4.6, "along c": 4.5}, "hole_density_of_states_mass_mₑ": 3.9, "effective_density_of_valence_states_at_300_K_per_cm3": 2e+20, "valence_top_at": "Γ", "distance_to_the_next_valence_band_eV": 0.24}, "structure": {"cell": {"a": 8.015, "c": 15.082}, "sites": [["Ga", "6c", 0, 0, 0.1135], ["Sn", "6c", 0, 0, 0.3606], ["Cl", "18f", 0.0008, 0.2509, 0.7498]], "relaxed_in": "r²SCAN+rVV10", "starting_structure": "a guess, made by putting other elements into another crystal's structure, and relaxing or resizing it with learned potentials"}, "ground_state": {"method": "r²SCAN+rVV10", "program": "dft", "energy_above_hull_meV_per_atom": 109, "magnetic_order": "none"}, "notes_on_the_results": {"notes": ["The remaining notes are on the crystal's structure and ground state.", "The crystal's relaxation moved far from the starting structure."]}, "run_times": {"this_property": ["r²SCAN+rVV10 single point with band energies, 2 runs (10 atoms, 50 k-points): 9 s (bands at 1 k-point) and 15 s (bands at 32 k-points) on 4 vCPUs (Intel Xeon).", "r²SCAN+rVV10 single point with band energies, 5 runs (10 atoms, 50 k-points): from 12 s (bands at 95 k-points) to 25 s (bands at 252 k-points) on 16 vCPUs (Intel Xeon), summing to 86 s.", "BoltzTraP2, band interpolation and Boltzmann transport (10 atoms, 6 bands, 587 irreducible k-points): 18 s on 4 vCPUs (AMD EPYC).", "Together these used 26 vCPU-minutes."]}}